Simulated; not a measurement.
{"material": "Fm-3m Co₂FeSi(100) on I-42m Cu₂HgGeS₄(001)", "family": "metals on semiconductors and insulators", "design": {"substrate": "Cu2HgGeS4", "film": "Co2FeSi", "fit": 1}, "method": "One abrupt interface between two stoichiometric slabs in vacuum, at 0 K, with the film strained to the substrate. Indices are on the axes of each space group's standard setting. Each crystal was relaxed beforehand in r²SCAN+rVV10 in VASP. The learned potential PET-MAD ranked its faces and endings, and with D3 chose the arrangement, and but for magnetic metals and some other magnets set the film's thinning and inner displacements and each slab's far face, which DFT holds as they are. r²SCAN+rVV10 in our DFT code (PAW, 480 eV, dipole correction) relaxed up to 6 Å on each side of the interface, and the same atoms of each slab alone, for up to three pairs of endings. The values are those of the pair with the highest work of separation less the cost of its two cuts, which is the potential's less what the bare slabs gain in DFT. Band edges are those of the unstrained bulk crystals in HSE06, plus any spin–orbit shift from r²SCAN in VASP, lined up by the atoms' potentials in each slab's middle, and followed to the interface along any field there.", "check_against_measurements": {"summary": "The barriers were compared with published measurements on 249 pairs, whatever face was measured and with a pair's two barriers related by its measured gap, and were 0.45 eV off for electrons and 0.53 for holes (root mean square), with the largest misses on wide gaps. Their differences between two substrates under one metal beat predicting none, though for electrons only narrowly without the gaps of over 5 eV, but those between two metals on one substrate didn't: they were 0.44 eV off against 0.38, though 70% of those measured at 0.2 eV or more had the right sign. The works were compared with those of 62 pairs, mostly from liquid drops on ceramics or glass and then raised by 28% (the median by which the solid metals' calculated surface energies exceed their liquids' measured surface tensions), and were 0.76 J/m² too high on average, most of all on nitrides, SiC and diamond, and their differences were worse than predicting none (1.04 against 0.54 J/m²). The dipole is unchecked. Where two metals' barriers were calculated to differ by 0.65 eV or more, the measured difference was typically a third of that, so a ranking of metals is the calculation's, and may not hold in real contacts. The 25 electron barriers that were calculated at 0.6 eV or less, with 1.5 eV or more for holes, were 0.5 eV too low on average. About a fifth of the library was added after this comparison: most of its magnets, ordered alloys and semimetals, every crystal of over 24 atoms, and those with Pr, Nd or a noble gas. Eleven electron barriers with those metals, seven of them Cr's, were then 0.77 eV off, or 0.43 without Cr on BN, which was 2.2 eV too low. Three more were stopped unfinished.", "properties": {"electron barrier": {"bar": "missed, with an error in a change of substrate of 0.63 eV, against a bar of 0.40 and 1.31 for predicting no change", "least_change_taken_as_resolved": "0.65 eV"}, "hole barrier": {"bar": "missed, with an error in a change of substrate of 0.80 eV, against a bar of 0.40 and 1.71 for predicting no change", "least_change_taken_as_resolved": "0.8 eV"}}, "failed": {"a barrier's change between two metals on one substrate": "an error of 0.44 eV, against a bar of 0.40 and 0.38 for predicting no change", "work of separation": "an error in a change of 1.04 J/m², against a bar of 0.45 and 0.54 for predicting no change"}}, "warnings": ["Spin–orbit coupling may close or invert Cu₂HgGeS₄'s gap, which these edges don't allow for, so they may be out by a few tenths of an eV.", "r²SCAN often makes a magnetic metal's moments too large, as it may Co₂FeSi's.", "Nothing tests how far the two crystals would react in time, or whether this interface could be grown. Other faces, endings or oxygen contents can give very different values."], "caution": "Some of these results are doubtful; see the notes after them.", "substrate": {"formula": "Cu2HgGeS4", "space_group": "I-42m", "lattice_lengths_A": [5.491, 5.491, 10.44], "face": "(001)", "cells_in_the_ending": 1, "outer_planes_before_relaxing": "Cu, S₂ at 1.2 Å, HgGe at 2.6 Å (the cut goes through a plane of Cu₂, and leaves it partly filled, with Cu)", "on_the_relaxed_bare_face": "each element's outermost atom lies at a depth of 0.0 Å for Cu, 0.1 Å for S, 1.5 Å for Hg and 1.6 Å for Ge", "hse06_gap_eV": 1.08, "r2scan_rvv10_gap_without_spin_orbit_coupling_eV": 0.31, "spin_orbit_coupling_included": true, "bare_ionisation_energy_eV": 5.49, "bare_electron_affinity_eV": 4.41}, "film": {"formula": "Co2FeSi", "space_group": "Fm-3m", "lattice_lengths_A": [5.587, 5.587, 5.587], "face": "(100)", "cells_in_the_ending": 1, "outer_planes_before_relaxing": "Co₂, FeSi at 1.4 Å, Co₂ at 2.8 Å", "on_the_relaxed_bare_face": "each element's outermost atom lies at a depth of 0.0 Å for Co, 1.3 Å for Fe and 1.3 Å for Si", "note": "The lattice lengths are the unstrained crystal's, and the bare levels the strained film's.", "bare_work_function_eV": 4.26}, "fit": "2 cells of Co₂FeSi(100) on 1 of Cu₂HgGeS₄(001), with [010] along [100], in 30.2 Å² and 80 atoms; the film is strained by −1.7% and −1.7% in the plane and +1.9% along its normal", "values": {"electron_barrier_eV": -0.1, "hole_barrier_eV": 1.18, "work_of_separation_J_per_m2": 1.87, "shortest_distance_across_A": 2.22, "interface_dipole_eV": -0.06}, "standard_errors": {"electron_barrier_eV": 0.2, "hole_barrier_eV": 0.2, "interface_dipole_eV": 0.2}, "definitions": {"electron_barrier_eV": "The substrate's conduction edge less the Fermi level.", "hole_barrier_eV": "The Fermi level less the substrate's valence edge.", "work_of_separation_J_per_m2": "The energy to part the interface into two relaxed slabs, with the film still strained.", "shortest_distance_across_A": "The shortest distance between an atom of the substrate and one of the film.", "interface_dipole_eV": "How far joining raises the film's levels against the substrate's, from where a common vacuum level puts them.", "standard_errors": "Rough allowances for tied endings, a field in a slab, charge in r²SCAN's bands or a semimetal's gap on the k-mesh. They aren't statistical, and leave out the method's own error."}, "search": ["the learned potential PET-MAD, with D3's dispersion, relaxed 32 placings of 2 pairs of endings, and has a work of separation of 1.64 J/m² for this one", "Cu₂HgGeS₄ ends, before relaxing and in one cell of its face, in Cu, S₂ at 1.2 Å, HgGe at 2.6 Å (the cut goes through a plane of Cu₂, and leaves it partly filled, with Cu)", "Co₂FeSi ends, before relaxing and in one cell of its face, in Co₂, FeSi at 1.4 Å, Co₂ at 2.8 Å", "the potential has no spin, and was given Ni in place of Co and Cr in place of Fe", "in the search, magnetic Co₂FeSi kept its bulk's structure throughout"], "other_endings": ["in the same DFT with Co₂FeSi ending in FeSi, Co₂ at 1.4 Å, FeSi at 2.8 Å, which ranks 0.30 J/m² behind: electron barrier −0.16 eV, hole barrier 1.24 eV, dipole −0.07 eV and work of separation 1.67 J/m², with a bare work function of 4.18 eV for Co₂FeSi and Fe–S nearest across (its joined cell's furthest atom, of Fe, moved 0.30 Å; less sure, for charge in r²SCAN's own bands and a negative barrier)"], "bonding": "shortest distance across 2.22 Å (Co–S, the film's atom first); contacts within 1.17 times their covalent radii and 0.7 Å of both atoms' shortest: Co–S 6.6 per nm² at 2.22–2.23 Å, Co–Cu 13.3 per nm² at 2.45–2.51 Å, Fe–Cu 3.3 per nm² at 2.70 Å", "magnetism": ["bulk Co₂FeSi is ferromagnetic, with 1.5 µB on Co and 3.1 µB on Fe and 6.0 µB for each formula unit, which came lowest from 10 collinear starts in VASP's r²SCAN before it was relaxed, by 186 meV for each magnetic atom; longer and non-collinear orders weren't tried, and the real crystal's may differ", "in our DFT code's spheres, which differ from VASP's, its magnetic atoms nearest the interface have 1.2 to 1.5 µB on Co, against 1.6 µB on Co at the bare face; inside the slab they have 3.1 µB on Fe and 1.5 µB on Co", "with spins started as in the bulk, the joined cell has 57.9 µB, and its parts 58.2"], "moments_of_the_structures_atoms_bohr_magnetons": [-0.0, -0.0, -0.0, -0.0, -0.0, -0.0, -0.0, -0.0, -0.0, -0.0, -0.0, -0.0, -0.0, -0.0, -0.0, 0.0, 0.0, -0.0, -0.0, -0.0, -0.0, 0.0, 0.0, 0.0, 0.0, 0.0, 0.0, 0.0, 0.0, 0.0, 0.0, 0.0, 0.0, 0.01, 0.01, 0.0, 0.0, 0.02, 0.02, 0.08, 3.22, 0.01, 1.53, 1.53, 3.04, -0.01, 1.51, 1.5, 3.08, -0.01, 1.47, 1.47, 3.02, -0.01, 1.37, 1.38, 2.93, -0.04, 1.53, 1.25, 3.22, 0.01, 1.53, 1.53, 3.04, -0.01, 1.51, 1.5, 3.07, -0.01, 1.47, 1.47, 3.02, -0.01, 1.36, 1.38, 2.8, -0.05, 1.53, 1.25], "structure": {"cell_A": [[5.491, 0.0, 0.0], [0.0, 5.491, 0.0], [0.0, 0.0, 53.76]], "symbols": "Cu S S Hg Ge S S Cu Cu S S Hg Ge S S Cu Cu S S Hg Ge S S Cu Cu S S Hg Ge S S Cu Cu S S Hg Ge S S Cu Fe Si Co Co Fe Si Co Co Fe Si Co Co Fe Si Co Co Fe Si Co Co Fe Si Co Co Fe Si Co Co Fe Si Co Co Fe Si Co Co Fe Si Co Co", "substrate_atoms": 40, "positions_from_the_learned_potential_A": [[0.0, 2.76, 7.44], [3.84, 1.44, 7.57], [1.67, 4.07, 7.57], [5.49, 5.49, 8.9], [2.75, 2.75, 9.03], [1.49, 1.5, 10.42], [4.0, 3.99, 10.42], [2.75, 5.49, 11.6], [0.0, 2.74, 11.61], [1.24, 4.26, 12.8], [4.26, 1.24, 12.8], [2.75, 2.75, 14.21], [0.0, 0.0, 14.21], [4.26, 4.26, 15.63], [1.24, 1.24, 15.63], [0.0, 2.75, 16.82], [2.75, 0.0, 16.82], [3.98, 1.51, 18.02], [1.51, 3.98, 18.02], [0.0, 0.0, 19.43], [2.75, 2.75, 19.43], [1.51, 1.51, 20.85], [3.98, 3.98, 20.85], [2.75, 0.0, 22.04], [0.0, 2.75, 22.04], [1.24, 4.26, 23.24], [4.26, 1.24, 23.24], [2.75, 2.75, 24.65], [0.0, 0.0, 24.65], [4.26, 4.26, 26.07], [1.24, 1.24, 26.07], [5.49, 2.74, 27.24], [2.74, 5.48, 27.26], [3.96, 1.54, 28.44], [1.52, 3.95, 28.45], [5.47, 0.01, 29.72], [2.74, 2.74, 29.92], [1.59, 1.32, 31.3], [3.92, 4.14, 31.29], [5.49, 2.71, 31.96], [5.48, 2.71, 46.32], [5.48, 5.45, 46.32], [4.11, 1.34, 44.9], [4.11, 4.08, 44.9], [5.48, 5.45, 43.48], [5.48, 2.71, 43.48], [4.11, 4.08, 42.06], [1.36, 4.08, 42.06], [5.48, 2.71, 40.63], [5.48, 5.45, 40.63], [1.36, 4.08, 39.21], [4.11, 4.08, 39.21], [5.48, 5.45, 37.79], [5.48, 2.71, 37.79], [4.11, 4.08, 36.36], [1.36, 4.08, 36.36], [5.48, 2.71, 34.94], [5.48, 5.45, 34.94], [1.36, 4.08, 33.52], [4.11, 4.08, 33.52], [2.74, 5.45, 46.32], [2.74, 2.71, 46.32], [1.36, 4.08, 44.9], [1.36, 1.34, 44.9], [2.74, 2.71, 43.48], [2.74, 5.45, 43.48], [1.36, 1.34, 42.06], [4.11, 1.34, 42.06], [2.74, 5.45, 40.63], [2.74, 2.71, 40.63], [4.11, 1.34, 39.21], [1.36, 1.34, 39.21], [2.74, 2.71, 37.79], [2.74, 5.45, 37.79], [1.36, 1.34, 36.36], [4.11, 1.34, 36.36], [2.74, 5.45, 34.94], [2.74, 2.71, 34.94], [4.11, 1.34, 33.52], [1.36, 1.34, 33.52]], "relaxed_positions_A": [[0.0, 2.76, 7.44], [3.84, 1.44, 7.57], [1.67, 4.07, 7.57], [5.49, 5.49, 8.9], [2.75, 2.75, 9.03], [1.49, 1.5, 10.42], [4.0, 3.99, 10.42], [2.75, 5.49, 11.6], [0.0, 2.74, 11.61], [1.24, 4.26, 12.8], [4.26, 1.24, 12.8], [2.75, 2.75, 14.21], [0.0, 0.0, 14.21], [4.26, 4.26, 15.63], [1.24, 1.24, 15.63], [0.0, 2.75, 16.82], [2.75, 0.0, 16.82], [3.98, 1.51, 18.02], [1.51, 3.98, 18.02], [0.0, 0.0, 19.43], [2.75, 2.75, 19.43], [1.51, 1.51, 20.85], [3.98, 3.98, 20.85], [2.75, 0.0, 22.04], [0.0, 2.75, 22.04], [1.24, 4.26, 23.24], [4.26, 1.24, 23.24], [2.75, 2.75, 24.65], [0.0, 0.0, 24.65], [4.26, 4.26, 26.07], [1.24, 1.24, 26.07], [5.49, 2.74, 27.25], [2.74, 5.49, 27.27], [3.96, 1.54, 28.45], [1.52, 3.95, 28.46], [5.48, 0.0, 29.75], [2.74, 2.74, 29.96], [1.54, 1.33, 31.35], [3.97, 4.12, 31.35], [5.49, 2.71, 32.14], [5.49, 2.71, 46.31], [5.49, 5.46, 46.31], [4.11, 1.34, 44.89], [4.11, 4.09, 44.89], [5.49, 5.46, 43.46], [5.49, 2.71, 43.46], [4.11, 4.09, 42.04], [1.37, 4.09, 42.04], [5.49, 2.71, 40.62], [5.49, 5.46, 40.62], [1.37, 4.09, 39.19], [4.11, 4.09, 39.19], [5.49, 5.46, 37.76], [5.49, 2.71, 37.75], [4.12, 4.08, 36.37], [1.36, 4.08, 36.39], [5.49, 2.71, 34.85], [5.49, 5.46, 34.89], [1.42, 4.14, 33.63], [4.05, 4.09, 33.57], [2.74, 5.46, 46.31], [2.74, 2.71, 46.31], [1.37, 4.09, 44.89], [1.37, 1.34, 44.89], [2.74, 2.71, 43.46], [2.74, 5.46, 43.46], [1.37, 1.34, 42.04], [4.11, 1.34, 42.04], [2.74, 5.46, 40.62], [2.74, 2.71, 40.62], [4.11, 1.34, 39.19], [1.37, 1.34, 39.19], [2.74, 2.71, 37.75], [2.74, 5.46, 37.75], [1.36, 1.35, 36.37], [4.12, 1.35, 36.39], [2.74, 5.46, 34.95], [2.74, 2.71, 34.93], [4.06, 1.29, 33.63], [1.43, 1.34, 33.57]], "largest_force_eV_per_A": 0.066}, "notes_on_the_results": {"known_limit": "Against measurements of liquid metals on crystals with a gap, this method's works of separation did worse than predicting no change. They are those of ideal, clean faces, and can be many times the measured ones, above all on diamond, SiC and nitrides. Our DFT code often warns that a k-mesh, which is shifted off Γ, lacks the crystal's symmetry. For 107 bulk crystals with that warning, the HSE06 gaps were within 0.1 eV of VASP's. Its effect on the slabs is untested. ", "warnings": ["Cu₂HgGeS₄'s bare levels, and so the dipole, are those of its partly filled plane, and may be far from a real surface's. So may the line-up, where the crystals hardly bond.", "The Fermi level has reached r²SCAN's own conduction band, whose carriers hold it back, so the barriers are less sure. The edges are read just behind the relaxed atoms.", "A negative barrier's size isn't reliable, since the edges were corrected after the charge had settled, and the k-mesh misses the band's extremum. It means that there is little or no barrier, and that the other is about the gap."]}, "run_times": ["structure search with the learned potential PET-MAD and D3 (80 atoms): 137 s on 16 vCPUs (Intel Xeon).", "r²SCAN+rVV10 potentials and edges of a bulk crystal in our DFT code (8 atoms): 6 s on 16 vCPUs (AMD EPYC).", "HSE06 band edges of a bulk crystal in our DFT code (8 atoms): 14 s on 16 vCPUs (AMD EPYC).", "r²SCAN+rVV10 relaxation of a slab in our DFT code, 5 runs (40 to 80 atoms): 37 to 2,573 s each on 16 vCPUs (AMD EPYC, Intel Xeon).", "r²SCAN+rVV10 single point of a slab in our DFT code, 2 runs (80 atoms): 846 to 895 s each on 60 vCPUs (Intel Xeon).", "r²SCAN+rVV10 single point of a slab in our DFT code, 3 runs (40 atoms): 43 to 285 s each on 16 vCPUs (AMD EPYC, Intel Xeon)."]}